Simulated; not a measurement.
{"property": "ideal shear strength", "host": "InP", "host_structure": "zinc-blende", "load": "shear on (1 1 1) along [1 1 -2]", "guest": "Fe on 1 of 8 In sites", "cell": "In7FeP8", "series": ["The ideal strength of zinc-blende InP in shear on (1 1 1) along [1 1 -2], with a guest on 1 of 8 In sites", "The ideal strength of zinc-blende InP in shear on (1 1 1) along [1 1 -2], by its share of Fe on In sites"], "definition": "The crystal's (1 1 1) planes, whose normal is z, are sheared evenly towards [1 1 -2], which is x, with its atoms and the other five stresses relaxed. The guests form an ordered, neutral superlattice, whether or not so much would dissolve. Its planes of guests can set the peak, so a random solution's strength may be quite different. The ideal strength is the first peak of the true stress against the engineering strain, along a path that keeps the cell's periodicity and the symmetry that the load leaves. It is an upper bound for a crystal with no defects, and real ones usually fail far below it.", "method": "r²SCAN, PBEsol and RPBE each relaxed the crystal and followed its own path, in VASP 6.6.1 (a patched build), in a cell of 16 atoms with 216 k-points and Gaussian smearing of 0.1 eV. All values are from plane waves to 600 eV and the PAW datasets In_d_GW, Fe_sv_GW and P_h. Stresses were corrected for the basis's Pulay stress. An optimiser of ours relaxed whatever the load's symmetry leaves free, until what was left should change the stress by about 1% or 0.02 GPa, though a point, even the peak, can be some 6% high where the crystal is about to give way. The highest point was then nudged, within that symmetry, and relaxed again more tightly. A fall of under 2% or 0.1 GPa isn't counted as a peak. The peak is the highest calculated point, so its strain can be off by half a step, and its stress can be about 2% low. HSE06 is a single point at r²SCAN's peak, on 8 k-points. Its stress is the slope of its energy along that path, with r²SCAN's change to the finer mesh added, so it only estimates its own peak. The runs had collinear spin, from a moment on the guest. With no load, the cell was also relaxed from a shake, which found nothing over 0.015 eV lower. It was then relaxed with each unlike bond of the guest pulled open by 1 Å, which found nothing over 0.01 eV lower. The pure host's path, on its own usual k-mesh, was tested near its highest stress, and further back if it was unstable there. The test took the phonons by finite displacements (Phonopy), at the 16 wavevectors of a supercell of 32 atoms with 48 k-points, and long waves in every direction from the elastic constants under that stress. It misses instabilities at other wavevectors, and any that has healed by that strain. Wavevectors are in the conventional cell's reciprocal vectors. Gaps are those on the k-mesh. There is no spin–orbit coupling, zero-point motion or temperature.", "known_errors": "Values of this sort haven't been checked against measurements. In a sample of cases, a finer k-mesh with less smearing moved most peaks by under 1%, but several metals' by up to 7%. Where a curve pauses, the mesh can also decide whether that pause counts as the first peak, and so change the value severalfold. Single points in a second code, our DFT code, on the same structures gave most peak stresses within 2%, and all over 1 GPa within 6%. Where PBEsol's peak was estimated in the same way as HSE06's, as a test, it missed that functional's own by 1% at the median, but by over 10% in a few cases. With free carriers the first slope is less certain than the peak. On the finer mesh with less smearing it rose by 6% with B in Si, though it didn't move with Si in AlN.", "doubts": ["Some of these results are doubtful; see the notes after them."], "peak_stress_GPa": {"r2SCAN": 4.52, "PBEsol": 3.54, "RPBE": 4.05}, "strain_at_the_peak_percent": {"r2SCAN": 38.5, "PBEsol": 33.3, "RPBE": 38.5}, "how_the_path_ends": {"r2SCAN, PBEsol and RPBE": "The stress passes through a smooth peak."}, "earlier_instability": "Whether a distortion that the path forbids sets in earlier wasn't tested. In r²SCAN, in the pure host, no tested phonon or long wave is clearly unstable at a strain of 31.5%, where the stress is 96% of its highest.", "pure_host_peak_stress_on_the_same_k_points_GPa": {"r2SCAN": 4.76, "PBEsol": 3.98, "RPBE": 4.41}, "change_from_the_pure_host_percent": {"r2SCAN": -4.8, "PBEsol": -10.9, "RPBE": -8.1}, "agreement_on_the_change": "The methods agree on the sign. They span 6.1 percentage points, or 77% of their mean size.", "unstrained_crystal": {"space_group": "F-43m (216)", "conventional_cell_to_which_the_indices_refer_as_a_mean_over_the_supercell": {"r2SCAN": {"a_ang": 5.846}, "PBEsol": {"a_ang": 5.781}, "RPBE": {"a_ang": 5.942}}, "volume_that_the_guest_adds_good_to_about_1_r2SCAN_ang3": -12.5, "guest_moment_r2SCAN_muB": 3.62, "structure_r2SCAN": {"cell_ang": [[-2.387, 4.134, 6.75], [-2.387, -4.134, 6.75], [4.773, 0.0, 6.75]], "atoms_ang": ["P 0.000 0.000 2.397", "In 2.376 0.000 3.382", "P 2.514 0.000 5.951", "In -1.188 -2.058 3.382", "P -1.257 -2.177 5.951", "In 1.188 -2.058 6.743", "P 1.193 -2.067 9.282", "In -1.188 2.058 3.382", "P -1.257 2.177 5.951", "In 1.188 2.058 6.743", "P 1.193 2.067 9.282", "In -2.376 0.000 6.743", "P -2.387 0.000 9.282", "In 0.000 0.000 10.125", "P 0.000 0.000 12.657", "Fe 0.000 0.000 0.000"]}}, "path_r2SCAN": {"columns": ["strain_percent", "stress_GPa", "energy_meV_per_atom", "volume_change_percent", "strain_along_z_percent", "the_In–P_bond_that_stretches_most_ang", "gap_eV", "moment_muB_per_cell"], "rows": ["0.0 | 0.0 | 0.0 | 0.0 | 0.0 | 2.573 | 0.0 | 4.95", "1.4 | 0.35 | 0.4 | 0.0 | 0.0 | 2.573 | 0.0 | 4.95", "3.5 | 0.84 | 2.3 | 0.0 | 0.0 | 2.574 | 0.0 | 4.95", "7.0 | 1.58 | 9.0 | -0.2 | 0.0 | 2.576 | 0.0 | 4.92", "10.5 | 2.23 | 19.7 | -0.4 | -0.1 | 2.58 | 0.0 | 4.9", "14.0 | 2.79 | 33.7 | -0.7 | -0.2 | 2.586 | 0.0 | 4.87", "17.5 | 3.26 | 50.8 | -1.1 | -0.3 | 2.593 | 0.0 | 4.85", "21.0 | 3.64 | 70.3 | -1.6 | -0.5 | 2.601 | 0.0 | 4.82", "24.5 | 3.95 | 91.9 | -2.2 | -0.8 | 2.611 | 0.0 | 4.79", "28.0 | 4.19 | 115.2 | -2.9 | -1.1 | 2.622 | 0.0 | 4.76", "31.5 | 4.33 | 139.6 | -3.8 | -1.5 | 2.632 | 0.0 | 4.53", "35.0 | 4.47 | 164.8 | -4.7 | -1.9 | 2.644 | 0.0 | 4.4", "38.5 | 4.52 | 190.1 | -5.6 | -2.2 | 2.663 | 0.0 | 4.47", "42.0 | 4.47 | 215.1 | -6.7 | -2.6 | 2.681 | 0.0 | 4.52", "45.5 | 4.29 | 238.9 | -7.9 | -3.0 | 2.7 | 0.0 | 4.45"]}, "path_PBEsol_strain_percent_and_stress_GPa": "0.0 0.0; 1.4 0.29; 3.5 0.7; 7.0 1.33; 10.5 1.87; 14.0 2.36; 17.5 2.77; 21.0 3.1; 24.5 3.34; 28.0 3.48; 31.5 3.53; 33.3 3.54; 35.0 3.54; 36.8 3.46; 38.5 3.37", "path_RPBE_strain_percent_and_stress_GPa": "0.0 0.0; 1.4 0.3; 3.5 0.72; 7.0 1.37; 10.5 1.95; 14.0 2.46; 17.5 2.9; 21.0 3.28; 24.5 3.57; 28.0 3.79; 31.5 3.94; 35.0 4.04; 38.5 4.05; 42.0 3.93", "at_the_highest_stress_r2SCAN": {"space_group": "Cm (8)", "stresses_xx_yy_zz_yz_xz_xy_GPa_tension_positive": [0.0, -0.02, 0.0, 0.0, 4.52, 0.0], "bonds_in_the_cell_with_their_lengths_unstrained_and_here_ang": ["2 In–P: 2.57 to 2.66", "4 In–P: 2.54 to 2.61", "4 In–P: 2.57 to 2.64", "1 In–P: 2.53 to 2.59", "2 In–P: 2.54 to 2.60", "2 Fe–P: 2.40 to 2.45", "1 In–P: 2.53 to 2.58", "3 more sets", "2 In–P: 2.53 to 2.52", "2 In–P: 2.54 to 2.52", "2 Fe–P: 2.40 to 2.35"], "structure": {"cell_ang": [[0.411, 4.354, 6.598], [0.411, -4.354, 6.598], [6.975, 0.0, 6.598]], "atoms_ang": ["P 0.982 0.000 2.294", "In 3.406 0.000 3.391", "P 4.634 0.000 5.753", "In 0.177 -2.188 3.353", "P 1.137 -2.322 5.811", "In 3.641 -2.188 6.640", "P 4.712 -2.205 9.024", "In 0.177 2.188 3.353", "P 1.137 2.322 5.811", "In 3.641 2.188 6.640", "P 4.712 2.205 9.024", "In 0.399 0.000 6.613", "P 1.477 0.000 8.978", "In 3.882 0.000 9.924", "P 4.951 0.000 12.278", "Fe -0.080 0.000 0.088"]}}, "gaps_there_on_HSE06's_mesh_eV": {"HSE06": 0.0, "r2SCAN": 0.0}, "notes_on_the_results": {"doubts": ["HSE06's estimate is rough, since on its coarser k-mesh the same estimate of r²SCAN's own stress is 6% off.", "In PBEsol the cell's moment is 3.0 μB with no load and 3.0 at the highest stress, where r²SCAN starts with 5.0, so it may follow another magnetic state.", "HSE06 ended with another total moment than r²SCAN's, so its value may be another state's."]}, "run_times": ["r²SCAN relaxation of the crystal, in VASP, 2 runs (2 atoms): 41 to 186 s each on 16 vCPUs (AMD EPYC, Intel Xeon).", "r²SCAN relaxations of the crystal with its guest, in VASP (16 atoms): 2,331 s on 32 vCPUs (Intel Xeon).", "r²SCAN relaxation of the crystal, in VASP (16 atoms): 7,711 s on 32 vCPUs (AMD EPYC).", "r²SCAN relaxations along the path, in VASP, 15 runs (16 atoms): 2,699 to 16,012 s each on 32 vCPUs (AMD EPYC, Intel Xeon).", "r²SCAN relaxations along the path, in VASP, 7 runs (2 atoms): 278 to 1,731 s each on 16 vCPUs (AMD EPYC, Intel Xeon).", "r²SCAN phonons and stiffness of the unstrained crystal, in VASP (32 atoms): 2,566 s on 32 vCPUs (AMD EPYC).", "r²SCAN phonons and stiffness of the strained crystal, in VASP (32 atoms): 9,819 s on 32 vCPUs (Intel Xeon).", "HSE06 single point at the peak, in VASP (16 atoms): 11,304 s on 32 vCPUs (AMD EPYC).", "r²SCAN single point at the peak, in VASP (16 atoms): 1,468 s on 32 vCPUs (Intel Xeon).", "PBEsol relaxation of the crystal, in VASP (16 atoms): 549 s on 32 vCPUs (AMD EPYC).", "PBEsol relaxations along the path, in VASP, 9 runs (16 atoms): 1,475 to 2,228 s each on 32 vCPUs (AMD EPYC).", "PBEsol relaxation of the crystal, in VASP (2 atoms): 33 s on 16 vCPUs (AMD EPYC).", "PBEsol relaxations along the path, in VASP (2 atoms): 707 s on 16 vCPUs (AMD EPYC).", "RPBE relaxation of the crystal, in VASP (16 atoms): 518 s on 32 vCPUs (Intel Xeon).", "RPBE relaxations along the path, in VASP, 12 runs (16 atoms): 1,312 to 3,448 s each on 32 vCPUs (AMD EPYC, Intel Xeon).", "RPBE relaxation of the crystal, in VASP (2 atoms): 25 s on 16 vCPUs (Intel Xeon).", "RPBE relaxations along the path, in VASP (2 atoms): 771 s on 16 vCPUs (AMD EPYC)."]}